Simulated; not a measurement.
{"formula": "Ba2Zr6PCl17", "space_group": "I4/m", "property": "Bader charges", "method": {"name": "r²SCAN+rVV10, with Bader's analysis of the density", "program": "our DFT code", "known_error": "In our tests on over 100 crystals, our DFT code's and VASP's mean charges of an element differed by 0.01 e in the median, and by about 0.3 e at most, in perchlorates, where our DFT code's match a calculation with all the electrons."}, "notes": ["A Bader charge is not an oxidation state: in a salt it's usually smaller, and in an alloy it also counts how the atoms share the space.", "Our own script averages the atoms' charges, and gives any maximum of the density on a bond between two like atoms of a non-metal or metalloid to those atoms.", "The remaining notes are on the crystal's structure and ground state.", "r²SCAN+rVV10 can choose the wrong magnetic order, or give one to a crystal that really has none."], "caution": "The crystal's structure or ground state is in some doubt; see the notes after the results.", "structure": {"cell": {"a": 11.43, "c": 10.024}, "sites": [["Ba", "4d", 0, 0.5, 0.25], ["Zr", "4e", 0, 0, 0.24], ["Zr", "8h", 0.0807, 0.1928, 0], ["P", "2a", 0, 0, 0], ["Cl", "2b", 0, 0, 0.5], ["Cl", "8h", 0.1484, 0.4093, 0], ["Cl", "8h", 0.1212, 0.7048, 0], ["Cl", "16i", 0.0842, 0.2124, 0.2559]], "relaxed_in": "r²SCAN+rVV10", "starting_structure": "a guess, made by putting other elements into another crystal's structure, and relaxing or resizing it with learned potentials"}, "values": {"mean_charges_e": {"Ba": 1.65, "Zr": 1.93, "P": -2.43, "Cl": -0.73}, "mean_basin_volumes_Å3": {"Ba": 27.3, "Zr": 13.4, "P": 21.8, "Cl": 29.3}}, "ground_state": {"method": "r²SCAN+rVV10", "program": "our DFT code", "energy_above_hull_meV_per_atom": 45, "magnetic_order": "antiferromagnetic"}, "notes_on_the_results": {"notes": ["The remaining notes are on the crystal's structure and ground state.", "In r²SCAN+rVV10, a gap as narrow as this crystal's is often half the real one, or less."]}, "run_times": {"this_property": ["Our DFT code, r²SCAN+rVV10 single point with Bader charges (26 atoms, 4×4×4 k-mesh, spin-polarised): 2.2 min on 16 vCPUs (Intel Xeon)."]}}